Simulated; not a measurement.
{"material": "Pm-3m PrHg(110) on R-3m GeSb₂Te₄(0001)", "family": "metals on semiconductors and insulators", "design": {"substrate": "GeSb2Te4", "film": "PrHg", "fit": 1}, "method": "One abrupt interface between two stoichiometric slabs in vacuum, at 0 K, with the film strained to the substrate. Indices are on the axes of each space group's standard setting. Each crystal was relaxed beforehand in r²SCAN+rVV10 in VASP. The learned potential PET-MAD ranked its faces and endings, and with D3 chose the arrangement, and but for magnetic metals and some other magnets set the film's thinning and inner displacements and each slab's far face, which DFT holds as they are. r²SCAN+rVV10 in our DFT code (PAW, 480 eV, dipole correction) relaxed up to 6 Å on each side of the interface, and the same atoms of each slab alone, for up to three pairs of endings. The values are those of the pair with the highest work of separation less the cost of its two cuts, which is the potential's less what the bare slabs gain in DFT. Band edges are those of the unstrained bulk crystals in HSE06, plus any spin–orbit shift, lined up by the atoms' potentials in each slab's middle, and followed to the interface along any field there. The spin–orbit shifts of GeSb₂Te₄ are HSE06's own, on that build. They're how far the whole zone's edges move, against the mean potential, when the coupling is turned on.", "check_against_measurements": {"summary": "The barriers were compared with published measurements on 249 pairs, whatever face was measured and with a pair's two barriers related by its measured gap, and were 0.45 eV off for electrons and 0.53 for holes (root mean square), with the largest misses on wide gaps. Their differences between two substrates under one metal beat predicting none, though for electrons only narrowly without the gaps of over 5 eV, but those between two metals on one substrate didn't: they were 0.44 eV off against 0.38, though 70% of those measured at 0.2 eV or more had the right sign. The works were compared with those of 62 pairs, mostly from liquid drops on ceramics or glass and then raised by 28% (the median by which the solid metals' calculated surface energies exceed their liquids' measured surface tensions), and were 0.76 J/m² too high on average, most of all on nitrides, SiC and diamond, and their differences were worse than predicting none (1.04 against 0.54 J/m²). The dipole is unchecked. Where two metals' barriers were calculated to differ by 0.65 eV or more, the measured difference was typically a third of that, so a ranking of metals is the calculation's, and may not hold in real contacts. The 25 electron barriers that were calculated at 0.6 eV or less, with 1.5 eV or more for holes, were 0.5 eV too low on average. About a fifth of the library was added after this comparison: most of its magnets, ordered alloys and semimetals, every crystal of over 24 atoms, and those with Pr, Nd or a noble gas. Eleven electron barriers with those metals, seven of them Cr's, were then 0.77 eV off, or 0.43 without Cr on BN, which was 2.2 eV too low. Three more were stopped unfinished.", "properties": {"electron barrier": {"bar": "missed, with an error in a change of substrate of 0.63 eV, against a bar of 0.40 and 1.31 for predicting no change", "least_change_taken_as_resolved": "0.65 eV"}, "hole barrier": {"bar": "missed, with an error in a change of substrate of 0.80 eV, against a bar of 0.40 and 1.71 for predicting no change", "least_change_taken_as_resolved": "0.8 eV"}}, "failed": {"a barrier's change between two metals on one substrate": "an error of 0.44 eV, against a bar of 0.40 and 0.38 for predicting no change", "work of separation": "an error in a change of 1.04 J/m², against a bar of 0.45 and 0.54 for predicting no change"}}, "known_limit": "Against measurements of liquid metals on crystals with a gap, this method's works of separation did worse than predicting no change. They are those of ideal, clean faces, and can be many times the measured ones, above all on diamond, SiC and nitrides. Our DFT code often warns that a k-mesh, which is shifted off Γ, lacks the crystal's symmetry. For 107 bulk crystals with that warning, the HSE06 gaps were within 0.1 eV of VASP's. Its effect on the slabs is untested.", "warnings": ["The 4f electrons of Pr are held in the core, as for a trivalent atom, by pslibrary's PAW files with an added f projector that was set by agreement with VASP.", "GeSb₂Te₄ is a small ordered cell, which stands for a crystal whose mixed atoms are usually disordered. Its gap and band edges may differ from a random one's by a few tenths of an eV.", "Nothing tests how far the two crystals would react in time, or whether this interface could be grown. Other faces, endings or oxygen contents can give very different values."], "caution": "Some of these results are doubtful; see the notes after them.", "substrate": {"formula": "GeSb2Te4", "space_group": "R-3m", "lattice_lengths_A": [4.26, 4.26, 41.25], "face": "(0001)", "cells_in_the_ending": 1, "outer_planes_before_relaxing": "Te, Sb at 1.7 Å", "on_the_relaxed_bare_face": "each element's outermost atom lies at a depth of 0.0 Å for Te, 1.7 Å for Sb and 5.4 Å for Ge", "hse06_gap_eV": 0.12, "r2scan_rvv10_gap_without_spin_orbit_coupling_eV": 0.31, "spin_orbit_coupling_included": true, "bare_ionisation_energy_eV": 4.57, "bare_electron_affinity_eV": 4.44}, "film": {"formula": "PrHg", "space_group": "Pm-3m", "lattice_lengths_A": [3.825, 3.825, 3.825], "face": "(110)", "cells_in_the_ending": 1, "outer_planes_before_relaxing": "PrHg, PrHg at 2.7 Å", "on_the_relaxed_bare_face": "each element's outermost atom lies at a depth of 0.0 Å for Pr and 0.3 Å for Hg", "note": "The lattice lengths are the unstrained crystal's, and the bare levels the strained film's.", "bare_work_function_eV": 3.3}, "fit": "4 cells of PrHg(110) on 5 of GeSb₂Te₄(0001), with [001] along [10-10], in 78.6 Å² and 110 atoms; the film is strained by −1.6% and −3.6% in the plane and +3.2% along its normal", "values": {"electron_barrier_eV": -0.09, "hole_barrier_eV": 0.21, "work_of_separation_J_per_m2": 1.41, "shortest_distance_across_A": 2.75, "interface_dipole_eV": -1.06}, "standard_errors": {"electron_barrier_eV": 0.09, "hole_barrier_eV": 0.09, "interface_dipole_eV": 0.09}, "definitions": {"electron_barrier_eV": "The substrate's conduction edge less the Fermi level.", "hole_barrier_eV": "The Fermi level less the substrate's valence edge.", "work_of_separation_J_per_m2": "The energy to part the interface into two relaxed slabs, with the film still strained.", "shortest_distance_across_A": "The shortest distance between an atom of the substrate and one of the film.", "interface_dipole_eV": "How far joining raises the film's levels against the substrate's, from where a common vacuum level puts them.", "standard_errors": "Rough allowances for tied endings, a field in a slab, charge in r²SCAN's bands or a semimetal's gap on the k-mesh. They aren't statistical, and leave out the method's own error."}, "search": ["the learned potential PET-MAD, with D3's dispersion, relaxed 32 placings, and has a work of separation of 1.39 J/m² for this one", "GeSb₂Te₄ ends, before relaxing and in one cell of its face, in Te, Sb at 1.7 Å", "PrHg ends, before relaxing and in one cell of its face, in PrHg, PrHg at 2.7 Å", "the potential has no spin, and was given La in place of Pr"], "other_endings": [], "bonding": "shortest distance across 2.75 Å (Hg–Te, the film's atom first); contacts within 1.17 times their covalent radii and 0.7 Å of both atoms' shortest: Hg–Te 1.3 per nm² at 2.75 Å, Pr–Te 12.7 per nm² at 3.14–3.33 Å", "structure": {"cell_A": [[0.0, 7.378, 0.0], [-10.65, -3.689, 0.0], [0.0, 0.0, 53.76]], "symbols": "Te Sb Te Ge Te Sb Te Te Sb Te Ge Te Sb Te Te Sb Te Ge Te Sb Te Te Sb Te Ge Te Sb Te Te Sb Te Ge Te Sb Te Te Sb Te Ge Te Sb Te Te Sb Te Ge Te Sb Te Te Sb Te Ge Te Sb Te Te Sb Te Ge Te Sb Te Te Sb Te Ge Te Sb Te Pr Hg Pr Hg Pr Hg Pr Hg Pr Hg Pr Hg Pr Hg Pr Hg Pr Hg Pr Hg Pr Hg Pr Hg Pr Hg Pr Hg Pr Hg Pr Hg Pr Hg Pr Hg Pr Hg Pr Hg", "substrate_atoms": 70, "positions_from_the_learned_potential_A": [[-8.52, 2.46, 7.36], [-6.38, 1.23, 9.06], [-8.52, 0.0, 11.07], [-8.52, 2.46, 12.72], [-6.39, 1.23, 14.41], [-6.39, 3.69, 16.42], [-8.52, 2.46, 18.12], [-6.39, 1.23, 21.08], [-8.52, 0.0, 22.78], [-8.52, 2.46, 24.78], [-6.39, 1.23, 26.47], [-6.46, 3.66, 28.21], [-8.52, 2.42, 30.1], [-6.36, 1.24, 31.82], [-4.26, 2.46, 7.36], [-2.12, 1.23, 9.06], [-4.26, 0.0, 11.07], [-4.26, 2.46, 12.72], [-2.13, 1.23, 14.41], [-2.13, 3.69, 16.42], [-4.26, 2.46, 18.12], [-2.13, 1.23, 21.08], [-4.26, 0.0, 22.78], [-4.26, 2.46, 24.78], [-2.13, 1.23, 26.47], [-2.07, 3.66, 28.21], [-4.27, 2.57, 30.09], [-2.17, 1.25, 31.82], [-6.39, -1.23, 7.36], [-4.25, 4.92, 9.06], [-6.39, 3.69, 11.07], [-6.39, -1.23, 12.72], [-4.26, 4.92, 14.41], [-4.26, -0.0, 16.42], [-6.39, -1.23, 18.12], [-4.26, 4.92, 21.08], [-6.39, 3.69, 22.78], [-6.39, -1.23, 24.78], [-4.26, 4.92, 26.47], [-4.27, 0.12, 28.21], [-6.28, -1.38, 30.12], [-4.25, 4.93, 32.61], [-10.65, -1.23, 7.36], [-8.51, -2.46, 9.06], [-10.65, -3.69, 11.07], [-10.65, -1.23, 12.72], [-8.52, -2.46, 14.41], [-8.52, -0.0, 16.42], [-10.65, -1.23, 18.12], [-8.52, -2.46, 21.08], [-10.65, -3.69, 22.78], [-10.65, -1.23, 24.78], [-8.52, -2.46, 26.47], [-8.45, -0.0, 28.27], [-0.01, 2.42, 30.11], [-8.4, -2.43, 32.01], [-2.13, 6.15, 7.36], [-10.64, 1.23, 9.06], [-2.13, 3.69, 11.07], [-2.13, 6.15, 12.72], [-0.0, 4.92, 14.41], [-0.0, 7.38, 16.42], [-2.13, 6.15, 18.12], [-0.0, 4.92, 21.08], [-2.13, 3.69, 22.78], [-2.13, 6.15, 24.78], [-0.0, 4.92, 26.47], [-0.07, -0.0, 28.26], [-2.24, 6.02, 30.12], [-0.11, 4.95, 32.0], [-1.57, 6.72, 46.4], [-9.56, 1.18, 46.02], [-9.56, 3.02, 43.26], [-1.57, 4.88, 43.67], [-1.57, 6.72, 40.52], [-9.56, 1.18, 40.52], [-9.58, 3.02, 37.68], [-1.59, 4.86, 37.37], [-1.74, 6.66, 34.34], [-9.51, 1.17, 35.06], [-6.89, 3.03, 46.4], [-4.23, 1.18, 46.02], [-4.23, 3.02, 43.26], [-6.89, 1.19, 43.67], [-6.89, 3.03, 40.52], [-4.23, 1.18, 40.52], [-4.25, 2.94, 37.89], [-6.9, 1.19, 37.24], [-6.79, 3.11, 34.37], [-4.25, 1.22, 35.18], [-1.57, 3.03, 46.4], [-9.56, -2.51, 46.02], [-9.56, -0.66, 43.26], [-1.57, 1.19, 43.67], [-1.57, 3.03, 40.52], [-9.56, -2.51, 40.52], [-9.56, -0.67, 37.68], [-1.59, 1.2, 37.24], [-1.68, 3.11, 34.37], [-9.63, -2.53, 35.06], [-6.89, -0.66, 46.4], [-4.23, 4.87, 46.02], [-4.23, -0.66, 43.26], [-6.89, 4.88, 43.67], [-6.89, -0.66, 40.52], [-4.23, 4.87, 40.52], [-4.24, -0.59, 37.85], [-6.9, 4.87, 37.36], [-6.75, -0.72, 34.35], [-4.24, 4.83, 35.53]], "relaxed_positions_A": [[-8.52, 2.46, 7.36], [-6.38, 1.23, 9.06], [-8.52, 0.0, 11.07], [-8.52, 2.46, 12.72], [-6.39, 1.23, 14.41], [-6.39, 3.69, 16.42], [-8.52, 2.46, 18.12], [-6.39, 1.23, 21.08], [-8.52, 0.0, 22.78], [-8.52, 2.46, 24.78], [-6.39, 1.23, 26.47], [-6.48, 3.67, 28.15], [-8.43, 2.33, 30.17], [-6.38, 1.22, 31.85], [-4.26, 2.46, 7.36], [-2.12, 1.23, 9.06], [-4.26, 0.0, 11.07], [-4.26, 2.46, 12.72], [-2.13, 1.23, 14.41], [-2.13, 3.69, 16.42], [-4.26, 2.46, 18.12], [-2.13, 1.23, 21.08], [-4.26, 0.0, 22.78], [-4.26, 2.46, 24.78], [-2.13, 1.23, 26.47], [-2.05, 3.68, 28.15], [-4.29, 4.17, 31.04], [-2.17, 1.26, 31.89], [-6.39, -1.23, 7.36], [-4.25, 4.92, 9.06], [-6.39, 3.69, 11.07], [-6.39, -1.23, 12.72], [-4.26, 4.92, 14.41], [-4.26, 0.0, 16.42], [-6.39, -1.23, 18.12], [-4.26, 4.92, 21.08], [-6.39, 3.69, 22.78], [-6.39, -1.23, 24.78], [-4.26, 4.92, 26.47], [-4.26, -0.02, 28.11], [-6.32, -1.46, 30.01], [-4.31, 5.99, 33.21], [-10.65, -1.23, 7.36], [-8.51, -2.46, 9.06], [-10.65, -3.69, 11.07], [-10.65, -1.23, 12.72], [-8.52, -2.46, 14.41], [-8.52, 0.0, 16.42], [-10.65, -1.23, 18.12], [-8.52, -2.46, 21.08], [-10.65, -3.69, 22.78], [-10.65, -1.23, 24.78], [-8.52, -2.46, 26.47], [-8.56, 0.12, 28.15], [-0.12, 2.32, 30.18], [-8.35, -2.45, 32.11], [-2.13, 6.15, 7.36], [-10.64, 1.23, 9.06], [-2.13, 3.69, 11.07], [-2.13, 6.15, 12.72], [0.0, 4.92, 14.41], [0.0, 7.38, 16.42], [-2.13, 6.15, 18.12], [0.0, 4.92, 21.08], [-2.13, 3.69, 22.78], [-2.13, 6.15, 24.78], [0.0, 4.92, 26.47], [0.02, 0.12, 28.15], [-2.24, 5.91, 30.03], [-0.19, 4.93, 32.11], [-1.56, 6.6, 46.36], [-9.55, 1.07, 45.97], [-9.55, 2.91, 43.21], [-1.56, 4.76, 43.63], [-1.56, 6.6, 40.47], [-9.55, 1.06, 40.47], [-9.54, 2.96, 37.78], [-1.55, 4.82, 37.29], [-1.53, 6.69, 34.51], [-9.53, 1.29, 35.19], [-6.89, 2.91, 46.36], [-4.22, 1.07, 45.97], [-4.22, 2.91, 43.21], [-6.89, 1.07, 43.63], [-6.89, 2.91, 40.47], [-4.22, 1.06, 40.47], [-4.2, 2.85, 37.9], [-6.86, 1.16, 37.31], [-6.9, 3.05, 34.4], [-4.22, 1.3, 35.19], [-1.56, 2.91, 46.36], [-9.55, -2.62, 45.97], [-9.55, -0.78, 43.21], [-1.56, 1.07, 43.63], [-1.56, 2.91, 40.47], [-9.55, -2.62, 40.47], [-9.53, -0.73, 37.7], [-1.57, 1.08, 37.35], [-1.38, 2.96, 34.47], [-9.56, -2.67, 35.2], [-6.89, -0.78, 46.36], [-4.22, 4.76, 45.97], [-4.22, -0.78, 43.21], [-6.89, 4.76, 43.63], [-6.89, -0.78, 40.47], [-4.22, 4.75, 40.47], [-4.26, -0.79, 37.7], [-6.87, 4.76, 37.22], [-7.07, -0.63, 34.51], [-4.12, 4.36, 35.42]], "largest_force_eV_per_A": 0.054}, "notes_on_the_results": {"warnings": ["Spin–orbit coupling may close or invert GeSb₂Te₄'s gap, so its edges may be out by a few tenths of an eV.", "A negative barrier's size isn't reliable, since the edges were corrected after the charge had settled, and the k-mesh misses the band's extremum. It means that there is little or no barrier, and that the other is about the gap.", "The joined cell has rearranged, moving an atom of Sb in GeSb₂Te₄ by 1.9 Å, and another search could end elsewhere.", "In the joined cell, through much of the slab of PrHg, some distances between neighbours have changed by about 0.3 Å beyond any strain, so it may no longer have the structure that is named.", "The comparison with measurements had no search of the whole zone, and took every spin–orbit shift from r²SCAN, so it doesn't test how the edges of GeSb₂Te₄ are found here."]}, "run_times": ["structure search with the learned potential PET-MAD and D3 (110 atoms): 136 s on 16 vCPUs (AMD EPYC).", "r²SCAN+rVV10 potentials and edges of a bulk crystal in our DFT code (7 atoms): 18 s on 16 vCPUs (Intel Xeon).", "HSE06 band edges of a bulk crystal in our DFT code (7 atoms): 31 s on 16 vCPUs (AMD EPYC).", "r²SCAN+rVV10 relaxation of a slab in our DFT code, 3 runs (40 to 110 atoms): 39 to 404 s each on 16 vCPUs (AMD EPYC, Intel Xeon).", "r²SCAN+rVV10 single point of a slab in our DFT code (110 atoms): 609 s on 60 vCPUs (AMD EPYC).", "r²SCAN+rVV10 single point of a slab in our DFT code, 2 runs (40 to 70 atoms): 92 to 132 s each on 16 vCPUs (AMD EPYC, Intel Xeon).", "HSE06 band edges of GeSb₂Te₄, at listed points and over the zone, in our DFT code (7 atoms): 35 s on 16 vCPUs (Intel Xeon).", "HSE06 band edges of GeSb₂Te₄ over the zone, without and with spin–orbit coupling, each started from r²SCAN, in our DFT code (7 atoms): 131 s on 16 vCPUs (Intel Xeon)."]}